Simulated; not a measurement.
{"formula": "Fr2PmAgBr6", "space_group": "Fm-3m", "property": "effective masses", "method": {"name": "r²SCAN+rVV10 without spin–orbit coupling or phonons, as the bare bands' conductivity masses, averaged over each edge's carriers at 300 K", "program": "Our DFT code and BoltzTraP2 26.3.1", "known_error": "We have no test with 4f electrons in the core, and in our tests against HSE06 with spin–orbit coupling, r²SCAN's mean masses were 8% off for the electrons of 12 semiconductors and 13% off for the holes of nine, which were mostly too light."}, "notes": ["The distance to the next band is the least at one k-point, among the states within 0.1 eV of the edge.", "Spin–orbit coupling on its heavy atoms can change the masses markedly.", "Real 4f levels, which are left out, can lie within the gap, and then take the place of a band edge.", "Spin–orbit coupling splits a degenerate valence top, and in our tests on nine cubic crystals made the holes' density-of-states mass 1.8 times lighter.", "The remaining notes are on the crystal's structure and ground state.", "Nearly all the compounds of Fr from which the hull is built are copies of like elements' compounds, so a missing competing phase is likelier than usual.", "Pm is calculated as trivalent, with its 4f electrons held in the core, so their moment and levels are left out. Its PAW file is pslibrary's, regenerated with an added f projector that was set by agreement with VASP.", "r²SCAN+rVV10 puts Cu's and Ag's filled d levels too high, so such a compound's gap is typically 1 to 2 eV too narrow, and can close.", "The ground state's values with spin–orbit coupling are our DFT code's without it, plus the changes that VASP finds in r²SCAN, since our DFT code can't add it with our PAW files that hold 4f electrons in the core."], "structure": {"cell": {"a": 11.318}, "sites": [["Fr", "8c", 0.25, 0.25, 0.25], ["Ag", "4a", 0, 0, 0], ["Pm", "4b", 0.5, 0.5, 0.5], ["Br", "24e", 0.2488, 0, 0]], "relaxed_in": "r²SCAN+rVV10", "starting_structure": "a guess, made by putting other elements into another crystal's structure, with its cell estimated from like compounds, by learned potentials and a fit to DFT's volumes"}, "values": {"electron_mass_mₑ": 0.55, "electron_density_of_states_mass_mₑ": 0.92, "effective_density_of_conduction_states_at_300_K_per_cm3": 2.2e+19, "conduction_bottom_at": "Γ", "distance_to_the_next_conduction_band_eV": 0.02, "hole_mass_mₑ": 0.78, "hole_density_of_states_mass_mₑ": 6.7, "effective_density_of_valence_states_at_300_K_per_cm3": 4.4e+20, "valence_top_at": "L", "distance_to_the_next_valence_band_eV": 0.0}, "ground_state": {"method": "r²SCAN+rVV10", "program": "our DFT code", "energy_above_hull_meV_per_atom": 0, "magnetic_order_without_4f_moments": "none"}, "notes_on_the_results": {"notes": ["Two bands meet at the valence top, to within 5 meV."]}, "run_times": {"this_property": ["Our DFT code, r²SCAN+rVV10 single point with band energies, 2 runs (10 atoms, 3×3×3 k-mesh): 28 s (bands at 1 k-point) and 32 s (bands at 10 k-points) on 4 vCPUs (Intel Xeon).", "Our DFT code, r²SCAN+rVV10 single point with band energies, 5 runs (10 atoms, 3×3×3 k-mesh): from 19 s (bands at 73 k-points) to 61 s (bands at 320 k-points) on 16 vCPUs (Intel Xeon), summing to 3.2 min.", "BoltzTraP2, band interpolation and Boltzmann transport (10 atoms, 6 bands, 504 irreducible k-points): 6 s on 4 vCPUs (AMD EPYC).", "Together these used 55 vCPU-minutes."]}}